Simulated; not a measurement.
{"material": "I-42m Cu₂ZnGeSe₄(001) on P4/nmm LaCuOS(001)", "family": "junctions of semiconductors and insulators", "design": {"substrate": "LaCuOS", "film": "Cu2ZnGeSe4", "fit": 1}, "method": "One abrupt interface between two stoichiometric slabs in vacuum, at 0 K, with the film strained to the substrate. Indices are on the axes of each space group's standard setting. Each crystal was relaxed beforehand in r²SCAN+rVV10 in VASP. The learned potential PET-MAD ranked its faces and endings, and with D3 chose the arrangement, and but for magnetic metals and some other magnets set the film's thinning and inner displacements and each slab's far face, which DFT holds as they are. r²SCAN+rVV10 in our DFT code (PAW, 480 eV, dipole correction) relaxed up to 6 Å on each side of the interface, and the same atoms of each slab alone, for up to three pairs of endings. The values are those of the pair with the highest work of separation less the cost of its two cuts, which is the potential's less what the bare slabs gain in DFT. Band edges are those of the unstrained bulk crystals in HSE06, plus any spin–orbit shift from r²SCAN in VASP, lined up by the atoms' potentials in each slab's middle, and followed to the interface along any field there.", "check_against_measurements": {"summary": "The valence offsets were compared with published measurements on 103 pairs, whatever face was measured, and the conduction offsets on 40, many of them derived from measured gaps. They were 0.91 and 0.93 eV off (root mean square). Half of the valence offsets were within 0.38 eV, but 19 missed by over 1 eV, and the worst by 3.9 eV. Sorted afterwards, those with a face that is said to be made neutral by a partly filled plane, or with a warning of a field, did no better than predicting no change, and those with a gap of over 6 eV were about 1.2 eV off. The work and the dipole are unchecked. About a fifth of the library was added after this comparison: most of its magnets, ordered alloys and semimetals, every crystal of over 24 atoms, and those with Pr, Nd or a noble gas.", "properties": {"valence offset": {"bar": "missed, with a mean error in a change of 0.92 eV, against a bar of 0.35 and 1.76 for predicting no change", "least_change_taken_as_resolved": "0.95 eV"}, "conduction offset": {"bar": "missed, with a mean error in a change of 0.70 eV, against a bar of 0.35 and 1.42 for predicting no change", "least_change_taken_as_resolved": "0.95 eV"}}}, "warnings": ["Nothing tests how far the two crystals would react in time, or whether this interface could be grown. Other faces, endings or oxygen contents can give very different values."], "caution": "Some of these results are doubtful; see the notes after them.", "substrate": {"formula": "LaCuOS", "space_group": "P4/nmm", "lattice_lengths_A": [3.965, 3.965, 8.464], "face": "(001)", "cells_in_the_ending": 1, "outer_planes_before_relaxing": "Cu, S at 1.3 Å, La at 3.0 Å (the cut goes through a plane of Cu₂, and leaves it partly filled, with Cu)", "on_the_relaxed_bare_face": "each element's outermost atom lies at a depth of 0.0 Å for Cu, 0.8 Å for S, 2.5 Å for La and 3.8 Å for O", "hse06_gap_eV": 2.86, "r2scan_rvv10_gap_without_spin_orbit_coupling_eV": 1.91, "spin_orbit_coupling_included": true, "bare_ionisation_energy_eV": 5.01, "bare_electron_affinity_eV": 2.16}, "film": {"formula": "Cu2ZnGeSe4", "space_group": "I-42m", "lattice_lengths_A": [5.562, 5.562, 11.136], "face": "(001)", "cells_in_the_ending": 1, "outer_planes_before_relaxing": "Cu, Se₂ at 1.3 Å, ZnGe at 2.8 Å (the cut goes through a plane of Cu₂, and leaves it partly filled, with Cu)", "on_the_relaxed_bare_face": "each element's outermost atom lies at a depth of 0.0 Å for Cu, 0.2 Å for Se, 1.6 Å for Zn and 1.7 Å for Ge", "note": "The lattice lengths are the unstrained crystal's, and the bare levels the strained film's.", "hse06_gap_eV": 0.8, "r2scan_rvv10_gap_without_spin_orbit_coupling_eV": 0.11, "spin_orbit_coupling_included": true, "bare_ionisation_energy_eV": 5.2, "bare_electron_affinity_eV": 4.4}, "fit": "1 cell of Cu₂ZnGeSe₄(001) on 2 of LaCuOS(001), with [100] along [110], in 31.4 Å² and 80 atoms; the film is strained by +0.8% and +0.8% in the plane and −1.0% along its normal", "values": {"valence_offset_eV": 0.05, "conduction_offset_eV": -2.01, "work_of_separation_J_per_m2": 1.41, "shortest_distance_across_A": 2.22, "interface_dipole_eV": 0.23, "alignment": "between types I and II, as the two valence edges are nearly level"}, "standard_errors": {"valence_offset_eV": 0.2, "conduction_offset_eV": 0.2, "interface_dipole_eV": 0.2}, "definitions": {"valence_offset_eV": "The film's valence edge less the substrate's.", "conduction_offset_eV": "The film's conduction edge less the substrate's.", "work_of_separation_J_per_m2": "The energy to part the interface into two relaxed slabs, with the film still strained.", "shortest_distance_across_A": "The shortest distance between an atom of the substrate and one of the film.", "interface_dipole_eV": "How far joining raises the film's levels against the substrate's, from where a common vacuum level puts them.", "standard_errors": "Rough allowances for tied endings, a field in a slab, charge in r²SCAN's bands or a semimetal's gap on the k-mesh. They aren't statistical, and leave out the method's own error."}, "search": ["the learned potential PET-MAD, with D3's dispersion, relaxed 32 placings, and has a work of separation of 1.52 J/m² for this one", "LaCuOS ends, before relaxing and in one cell of its face, in Cu, S at 1.3 Å, La at 3.0 Å (the cut goes through a plane of Cu₂, and leaves it partly filled, with Cu)", "Cu₂ZnGeSe₄ ends, before relaxing and in one cell of its face, in Cu, Se₂ at 1.3 Å, ZnGe at 2.8 Å (the cut goes through a plane of Cu₂, and leaves it partly filled, with Cu)"], "other_endings": [], "bonding": "shortest distance across 2.22 Å (Cu–S, the film's atom first); contacts within 1.17 times their covalent radii and 0.7 Å of both atoms' shortest: Cu–S 6.4 per nm² at 2.22 Å, Se–Cu 12.7 per nm² at 2.48–2.49 Å, Cu–Cu 12.7 per nm² at 2.81–2.85 Å", "structure": {"cell_A": [[3.965, 3.965, 0.0], [-3.965, 3.965, 0.0], [0.0, 0.0, 60.48]], "symbols": "Cu S La O O La S Cu Cu S La O O La S Cu Cu S La O O La S Cu Cu S La O O La S Cu Cu S La O O La S Cu Cu S La O O La S Cu Cu Se Se Zn Ge Se Se Cu Cu Se Se Zn Ge Se Se Cu Cu Se Se Zn Ge Se Se Cu Cu Se Se Zn Ge Se Se Cu", "substrate_atoms": 48, "positions_from_the_learned_potential_A": [[-0.01, 7.92, 7.28], [0.0, 1.97, 8.06], [-1.98, 3.97, 9.82], [-3.96, 3.96, 11.05], [-1.98, 5.95, 11.07], [0.0, 1.98, 12.33], [-1.98, 3.96, 13.93], [0.0, 0.0, 15.27], [1.98, 1.98, 15.27], [0.0, 1.98, 16.62], [-1.98, 3.96, 18.24], [0.0, 0.0, 19.51], [1.98, 1.98, 19.51], [0.0, 1.98, 20.77], [-1.98, 3.96, 22.39], [0.0, 0.0, 23.74], [1.98, 1.98, 23.74], [0.0, 1.98, 25.09], [-1.99, 3.97, 26.71], [0.0, 0.0, 27.96], [1.98, 1.98, 27.96], [-0.0, 1.99, 29.23], [-1.92, 3.99, 30.88], [1.97, 2.0, 32.11], [-0.01, 3.95, 7.28], [0.0, 5.94, 8.06], [1.98, 3.97, 9.82], [0.0, 3.96, 11.05], [-1.98, 1.98, 11.07], [0.0, 5.95, 12.33], [1.98, 3.96, 13.93], [0.0, 3.96, 15.27], [-1.98, 1.98, 15.27], [-0.0, 5.95, 16.62], [1.98, 3.96, 18.24], [0.0, 3.96, 19.51], [-1.98, 1.98, 19.51], [-0.0, 5.95, 20.77], [1.98, 3.96, 22.39], [0.0, 3.96, 23.74], [-1.98, 1.98, 23.74], [-0.0, 5.95, 25.09], [1.98, 3.96, 26.71], [0.0, 3.97, 27.95], [-1.98, 1.98, 27.96], [-0.0, 5.94, 29.22], [1.91, 3.99, 30.87], [-1.99, 2.0, 32.11], [1.97, 2.02, 53.2], [-1.91, 3.77, 53.03], [1.89, 4.23, 53.03], [-0.01, 0.04, 51.63], [-0.01, 4.0, 51.57], [0.0, 2.05, 50.14], [-0.02, 5.95, 50.14], [-1.99, 2.02, 48.82], [1.98, 2.02, 48.82], [2.01, 4.0, 47.49], [-2.03, 4.0, 47.49], [-0.01, 4.0, 46.06], [-0.01, 0.04, 46.06], [-0.01, 6.03, 44.63], [-0.01, 1.98, 44.63], [1.97, 2.02, 43.3], [-1.99, 2.02, 43.3], [-1.95, 4.0, 41.97], [1.93, 4.0, 41.98], [-0.01, 0.04, 40.55], [-0.01, 4.0, 40.55], [-0.01, 2.06, 39.12], [-0.01, 5.95, 39.12], [-1.99, 2.03, 37.79], [1.98, 2.02, 37.79], [2.02, 4.01, 36.46], [-2.04, 4.01, 36.45], [-0.0, 3.98, 35.06], [-0.01, 0.04, 35.02], [-0.0, 6.0, 33.6], [-0.01, 1.99, 33.59], [-0.01, 7.88, 31.75]], "relaxed_positions_A": [[-0.01, 7.92, 7.28], [0.0, 1.97, 8.06], [-1.98, 3.97, 9.82], [-3.96, 3.96, 11.05], [-1.98, 5.95, 11.07], [0.0, 1.98, 12.33], [-1.98, 3.96, 13.93], [0.0, 0.0, 15.27], [1.98, 1.98, 15.27], [0.0, 1.98, 16.62], [-1.98, 3.96, 18.24], [0.0, 0.0, 19.51], [1.98, 1.98, 19.51], [0.0, 1.98, 20.77], [-1.98, 3.96, 22.39], [0.0, 0.0, 23.74], [1.98, 1.98, 23.74], [0.0, 1.98, 25.09], [-1.99, 3.97, 26.7], [-0.0, 0.0, 27.97], [1.98, 1.99, 27.98], [-0.0, 1.99, 29.24], [-1.9, 3.98, 30.94], [1.98, 1.99, 32.17], [-0.01, 3.95, 7.28], [0.0, 5.94, 8.06], [1.98, 3.97, 9.82], [0.0, 3.96, 11.05], [-1.98, 1.98, 11.07], [0.0, 5.95, 12.33], [1.98, 3.96, 13.93], [0.0, 3.96, 15.27], [-1.98, 1.98, 15.27], [0.0, 5.95, 16.62], [1.98, 3.96, 18.24], [0.0, 3.96, 19.51], [-1.98, 1.98, 19.51], [0.0, 5.95, 20.77], [1.98, 3.96, 22.39], [0.0, 3.96, 23.74], [-1.98, 1.98, 23.74], [0.0, 5.95, 25.09], [1.98, 3.97, 26.7], [-0.0, 3.97, 27.96], [-1.98, 1.99, 27.98], [-0.0, 5.94, 29.24], [1.9, 3.98, 30.94], [-1.99, 2.0, 32.17], [1.97, 2.0, 53.27], [-1.91, 3.75, 53.1], [1.89, 4.21, 53.1], [-0.01, 0.02, 51.7], [-0.01, 3.98, 51.64], [0.01, 2.04, 50.21], [-0.01, 5.93, 50.21], [-1.99, 2.0, 48.89], [1.98, 2.0, 48.89], [2.02, 3.98, 47.56], [-2.03, 3.99, 47.56], [-0.01, 3.99, 46.13], [-0.01, 0.02, 46.13], [-0.0, 6.01, 44.7], [-0.0, 1.96, 44.7], [1.98, 2.0, 43.37], [-1.98, 2.0, 43.37], [-1.95, 3.98, 42.04], [1.94, 3.99, 42.05], [-0.01, 0.02, 40.62], [-0.01, 3.98, 40.62], [-0.0, 2.04, 39.19], [-0.0, 5.93, 39.19], [-1.99, 2.0, 37.86], [1.98, 2.0, 37.86], [2.02, 3.99, 36.54], [-2.03, 3.98, 36.54], [-0.0, 3.98, 35.12], [-0.0, 0.02, 35.1], [-0.0, 5.99, 33.67], [-0.0, 1.97, 33.66], [-0.0, 7.91, 31.77]], "largest_force_eV_per_A": 0.061}, "notes_on_the_results": {"known_limit": "Our DFT code often warns that a k-mesh, which is shifted off Γ, lacks the crystal's symmetry. For 107 bulk crystals with that warning, the HSE06 gaps were within 0.1 eV of VASP's. Its effect on the slabs is untested. ", "warnings": ["LaCuOS's bare levels, and so the dipole, are those of its partly filled plane, and may be far from a real surface's. So may the line-up, where the crystals hardly bond.", "Cu₂ZnGeSe₄'s bare levels, and so the dipole, are those of its partly filled plane, and may be far from a real surface's. So may the line-up, where the crystals hardly bond.", "In r²SCAN's narrower gaps the two crystals' bands overlap, so charge that passes between them may make the offsets too small.", "The joined cell has rearranged, moving an atom of Cu in Cu₂ZnGeSe₄ by 2.8 Å, and another search could end elsewhere."]}, "run_times": ["structure search with the learned potential PET-MAD and D3 (80 atoms): 168 s on 16 vCPUs (AMD EPYC).", "r²SCAN+rVV10 potentials and edges of a bulk crystal in our DFT code, 2 runs (8 atoms): 4 to 9 s each on 16 vCPUs (AMD EPYC, Intel Xeon).", "HSE06 band edges of a bulk crystal in our DFT code, 2 runs (8 atoms): 9 to 12 s each on 16 vCPUs (AMD EPYC).", "r²SCAN+rVV10 relaxation of a slab in our DFT code, 3 runs (32 to 80 atoms): 56 to 732 s each on 16 vCPUs (AMD EPYC, Intel Xeon).", "r²SCAN+rVV10 single point of a slab in our DFT code, 3 runs (32 to 80 atoms): 22 to 154 s each on 16 vCPUs (AMD EPYC, Intel Xeon)."]}